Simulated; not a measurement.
{"formula": "Y4Rh7Sn6", "space_group": "Im-3m", "property": "plasma frequency and Fermi velocity", "method": {"name": "r²SCAN", "program": "The DFT code and BoltzTraP2 26.3.1", "known_error": "In our tests on 28 metals, its plasma frequencies missed the measured ones by 13% in the median and were mostly too high, most of all in the magnets Fe and FeSn, at 1.7 and 2.6 times the measured."}, "notes": ["BoltzTraP2 interpolated the bands from 165 irreducible k-points. The sums over the Fermi surface are at 300 K, without spin–orbit coupling. The plasma frequency is Drude's, unscreened. All electrons are taken to have one mean free path λ, which isn't calculated. Correlations that make electrons heavier are left out."], "structure": {"cell": {"a": 8.736}, "sites": [["Y", "8c", 0.25, 0.25, 0.25], ["Rh", "2a", 0, 0, 0], ["Rh", "12d", 0.25, 0, 0.5], ["Sn", "12e", 0.3176, 0, 0]], "relaxed_in": "r²SCAN", "starting_structure": "a guess, made by putting other elements into another crystal's structure, and relaxing or resizing it with learned potentials"}, "values": {"plasma_frequency_eV": 2.82, "rms_fermi_velocity_1e5_m_per_s": 3.44, "resistivity_times_mean_free_path_1e-16_ohm_m2": 22.9}, "ground_state": {"method": "r²SCAN", "program": "dft", "energy_above_hull_meV_per_atom": 0, "magnetic_order": "none"}, "notes_on_the_results": {"notes": ["On their own k-mesh, these sums have 0.51 states per eV and atom at the Fermi level."]}, "run_times": {"this_property": ["r²SCAN single point with band energies (17 atoms, 6×6×6 k-mesh, bands at 16 k-points): 19 s on 4 vCPUs (AMD EPYC).", "r²SCAN single point with band energies, 6 runs (17 atoms, 6×6×6 k-mesh): from 8 s (bands at 35 k-points) to 36 s (bands at 320 k-points) on 16 vCPUs (AMD EPYC), summing to 2.4 min.", "BoltzTraP2, band interpolation and Boltzmann transport, 4 runs (17 atoms, 7 bands): from 3 s (16 irreducible k-points) to 4 s (72 irreducible k-points) on 4 vCPUs (AMD EPYC), summing to 13 s.", "Together these used 40 vCPU-minutes."]}}